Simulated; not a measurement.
{"property": "energy of slip along a plane", "host": "V", "host_structure": "bcc", "slip": "slip by [0 0 1] on (1 0 0)", "series": ["The slip by [0 0 1] on (1 0 0) in bcc crystals", "Slip in bcc V"], "definition": "It's the generalised stacking-fault energy: the excess over the perfect crystal, for each unit of area, as the crystal above a plane slips on that below. Its highest value is the unstable fault energy, and isn't a dislocation's Peierls barrier. On the straight path the atoms and the cell relax only along the normal. Its second half mirrors its first. No atom relaxes along the vector, and the plane keeps its smallest cell, so a lower route may exist.", "method": "r²SCAN, with plane waves and PAW, in a leaning periodic cell of 15 atoms with no vacuum, and one slip plane in its 22 Å. The learned potential PET-MAD mapped 121 shifts, up to 1.0 Å to either side of the straight path. It found no route over 4% lower, and r²SCAN's top fell by under 2% when it was shaken and freed sideways. The plane waves faded out smoothly about a cutoff of 390 eV, with Gaussian smearing of 0.2 eV, and energies are taken to zero width. It was relaxed on 15×15×2 (generalised) k-points, and its energy is on 29×29×4 (generalised). The DFT code's search for lower electronic states ran on each final structure, and included magnetic ones. PBEsol, RPBE and LDA repeated the highest points as single points on r²SCAN's structures, at 360, 360 and 360 eV. The structures were scaled by 0.992 for PBEsol, 1.013 for RPBE and 0.981 for LDA, which brings the pure host to that functional's own volume. There is no spin–orbit coupling, and no vibration or temperature. Neighbours are listed out to 3.15 Å, or to 1.22 times the nearest one's distance if that is more.", "known_errors": "The energy of slip hasn't been checked against measurements. Cells half as long again moved six curves' tops by 0.3% on average. A search on a wider grid, with about four times the points, found no lower unbroken path for any of 20 curves drawn at random.", "geometry_r2SCAN": {"vector_in_the_printed_cells_ang": [-2.983, 0.0, 0.0], "its_length_ang": 2.983, "gap_between_the_atomic_planes_ang": 1.492}, "straight_path": {"highest_energy_mJ_per_m2": {"r2SCAN": 2177, "PBEsol": 2182, "RPBE": 2018, "LDA": 2166}, "agreement": "The methods agree on the sign. They span 164, or 8% of their mean size.", "its_share_of_the_vector": 0.5, "steepest_slope_r2SCAN_GPa": 24.79, "curve_r2SCAN": {"share_of_the_vector": [0.1, 0.2, 0.3, 0.4, 0.5], "energy_mJ_per_m2": [164, 674, 1397, 1973, 2177], "restoring_stress_GPa": [11.44, 22.77, 23.9, 13.91, 0.0], "expansion_along_the_normal_ang": [0.01, 0.04, 0.1, 0.12, 0.13], "shortest_distance_across_the_plane_ang": ["V–V 2.43", "V–V 2.35", "V–V 2.33", "V–V 2.36", "V–V 2.37"]}, "at_the_highest_point_r2SCAN": {"on_the_coarser_mesh_mJ_per_m2": 2174, "nearest_inequivalent_atoms": [{"element": "V", "height_ang": -5.29, "neighbours_ang": "4 V at 2.579, 4 V at 2.588, 1 V at 2.977, 4 V at 2.983, 1 V at 3.005", "bader_charge_e": 0.01}, {"element": "V", "height_ang": -3.79, "neighbours_ang": "8 V at 2.590, 1 V at 2.864, 5 V at 2.983", "bader_charge_e": 0.07}, {"element": "V", "height_ang": -2.28, "neighbours_ang": "4 V at 2.509, 4 V at 2.591, 4 V at 2.983, 1 V at 3.005", "bader_charge_e": 0.05}, {"element": "V", "height_ang": -0.92, "neighbours_ang": "2 V at 2.375, 4 V at 2.509, 1 V at 2.864, 4 V at 2.983", "bader_charge_e": -0.13}], "cell_ang": [[2.983, 0.0, 0.0], [0.0, 2.983, 0.0], [0.0, -1.492, 22.499]], "atoms_ang": ["V 1.492 1.492 0.869", "V 0.000 0.000 2.363", "V 1.492 1.492 3.855", "V 0.000 0.000 5.340", "V 1.492 1.492 6.840", "V 0.000 0.000 8.345", "V 1.492 1.492 9.704", "V 1.492 0.000 11.552", "V 0.000 1.492 12.911", "V 1.492 0.000 14.416", "V 0.000 1.492 15.916", "V 1.492 0.000 17.400", "V 0.000 1.492 18.893", "V 1.492 0.000 20.387", "V 0.000 1.492 21.877"]}}, "perfect_crystal_r2SCAN": {"space_group": "Im-3m (229)", "unstrained_cell_to_which_the_indices_refer": {"a_ang": 2.983, "b_ang": 2.983, "c_ang": 2.983, "alpha": 90.0, "beta": 90.0, "gamma": 90.0}, "bulk_modulus_at_fixed_shape_and_sites_GPa": 193, "atoms": [{"element": "V", "neighbours_ang": "8 V at 2.583, 6 V at 2.983", "bader_charge_e": 0.0}]}, "run_times": ["r²SCAN relaxation of the perfect crystal, in the DFT code (1 atoms): 14 s on 8 vCPUs (AMD EPYC).", "a search of paths of slip on the learned potential PET-MAD (9 atoms): 40 s on 16 vCPUs (AMD EPYC).", "r²SCAN single points of the perfect crystal, in the DFT code (15 atoms): 622 s on 8 vCPUs (AMD EPYC).", "r²SCAN relaxations and single points along a slip, in the DFT code, 2 runs (15 atoms): 727 to 5,606 s each on 16 vCPUs (Intel Xeon, Intel Xeon 6975P-C).", "PBEsol search for the perfect crystal's volume, in the DFT code (1 atoms): 6 s on 8 vCPUs (AMD EPYC).", "PBEsol single points on r²SCAN's structures, in the DFT code (15 atoms): 207 s on 16 vCPUs (Intel Xeon).", "RPBE search for the perfect crystal's volume, in the DFT code (1 atoms): 12 s on 8 vCPUs (Intel Xeon).", "RPBE single points on r²SCAN's structures, in the DFT code (15 atoms): 230 s on 16 vCPUs (Intel Xeon 6975P-C).", "LDA search for the perfect crystal's volume, in the DFT code (1 atoms): 6 s on 8 vCPUs (AMD EPYC).", "LDA single points on r²SCAN's structures, in the DFT code (15 atoms): 139 s on 16 vCPUs (AMD EPYC)."]}